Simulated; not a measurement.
{"formula": "Ra2LaRuO6", "space_group": "Fm-3m", "property": "effective masses", "method": {"name": "r²SCAN without spin–orbit coupling or phonons, as the bare bands' conductivity masses, averaged over each edge's carriers at 300 K", "program": "The DFT code and BoltzTraP2 26.3.1", "known_error": "We have no test on magnets, whose masses depend strongly on the functional."}, "notes": ["The distance to the next band is the least at one k-point, among the states within 0.1 eV of the edge.", "The masses are averaged over magnetic domains.", "Spin–orbit coupling on its heavy atoms can change the masses markedly.", "The moments are held in their order, which a real crystal may have lost at 300 K. Another order, even of nearly the same energy, can halve or double a heavy mass.", "The remaining notes are on the crystal's structure and ground state.", "Nearly all the compounds of Ra from which the hull is built are copies of like elements' compounds, so a missing competing phase is likelier than usual.", "The magnetic orders were compared without spin–orbit coupling, which is strong on Ru, and can change which is lowest.", "r²SCAN can choose the wrong magnetic order, or give one to a crystal that really has none."], "caution": "Some of these results are doubtful; see the notes after them.", "structure": {"cell": {"a": 8.648}, "sites": [["Ra", "8c", 0.25, 0.25, 0.25], ["La", "4a", 0, 0, 0], ["Ru", "4b", 0.5, 0.5, 0.5], ["O", "24e", 0.273, 0, 0]], "relaxed_in": "r²SCAN", "starting_structure": "a guess, made by putting other elements into another crystal's structure, with its cell estimated from like compounds, by learned potentials and a fit to DFT's volumes"}, "values": {"electron_mass_mₑ": 1.0, "electron_density_of_states_mass_mₑ": 1.4, "effective_density_of_conduction_states_at_300_K_per_cm3": 4.1e+19, "distance_to_the_next_conduction_band_of_its_spin_eV": 0.45, "hole_mass_mₑ": 2.9, "hole_density_of_states_mass_mₑ": 3.6, "effective_density_of_valence_states_at_300_K_per_cm3": 1.7e+20, "distance_to_the_next_valence_band_of_its_spin_eV": 0.23}, "ground_state": {"method": "r²SCAN", "program": "dft", "energy_above_hull_meV_per_atom": 0, "magnetic_order": "antiferromagnetic"}, "notes_on_the_results": {"notes": ["The gap of these bands, 1.10 eV, is well under HSE06's, 2.35, so their edges may be other states than the real ones, or have other shapes.", "The magnetic cell is twice as large as the crystal's primitive cell. That folds the bands, so the next band can be the same one, brought from another wavevector.", "The remaining notes are on the crystal's structure and ground state.", "The crystal's relaxation began in space group C2/m with 10 atoms in the primitive cell, and ended within 0.03 Å of the higher symmetry of space group Fm-3m.", "Without a U, the gap in r²SCAN of a compound with moments on an open d shell can be several times too narrow."]}, "run_times": {"this_property": ["r²SCAN single point with band energies, 5 runs (20 atoms, 108 k-points, spin-polarised): from 70 s (bands at 48 k-points) to 2.7 min (bands at 320 k-points) on 16 vCPUs (Intel Xeon), summing to 11 min.", "BoltzTraP2, band interpolation and Boltzmann transport (20 atoms, 10 bands, 548 irreducible k-points): 6 s on 4 vCPUs (AMD EPYC).", "Together these used 2.9 vCPU-hours."]}}